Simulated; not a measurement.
{"title": "Ordered monolayers of R–NH₂ (R = octyl) on bare TiC(100)", "method": "Plane-wave PAW DFT in VASP 6.6.1, at 0 K with no vibrations. rev-vdW-DF2 relaxed the structures, and r²SCAN+rVV10, optB88-vdW and BEEF-vdW are single points on those. The three vdW-DFs use VASP's recommended PAW datasets at 500 eV, and r²SCAN+rVV10 harder ones at 600 eV. The single points have real-space projectors, a dipole correction and on a metal a finer mesh of k-points than the relaxations. Smearing is Gaussian, of 0.15 eV on a metal and otherwise 0.03, and energies are extrapolated to none. At each density, rigid molecules with extended chains were packed from random starts, the learned potential PET-MAD-S with D3 relaxed and varied the best of those, and DFT relaxed the lowest few. The free molecule is the lowest of up to four conformers, with its chain extended.", "known_errors": "This kind of calculation missed our marks against measured monolayers, each of which was compared at its measured density, or else at the one with the lowest energy per molecule. For 33 layers the change of work function was off by 0.5 to 0.6 eV (69 to 87%, by the functional), mostly too negative, which is about as poor as guessing one value. Only 8 of those were measured from a clean face, and there rev-vdW-DF2 was off by 0.4 eV (56%). The tilts of 22 were off by 23° (109%), mostly too large. The thicknesses of 13 were off by 18%, and the densities of 18 by 19%, both mostly too small. The energies are unchecked. A second, harder search of 55 random layers found a packing over 0.1 eV lower for 3 of them, by up to 0.3 eV (16%). It moved their changes of work function, which depend strongly on the packing, by about 0.14 eV (12%) on average, and by up to 1.6 eV. Finer k-points moved 16 layers' energies by at most 0.02 eV (0.3% on average). The layer is a perfect crystal with at most three molecules in its cell, on a flat face. So small a cell can space the heads unevenly, which overstates a layer's crowding. A real layer has disordered chains, domains and pinholes, and may rebuild the face, as thiolates do on Cu, Ag and Au by binding adatoms. The search started from the stated form of the head, with acidic protons free to move, so another form may be lower. No barrier to forming the layer, or to its falling apart, was calculated. The energies leave out the entropy that a gas loses on binding, and any solvent, so they don't by themselves say which density forms. ", "face": {"name": "bare TiC(100)", "made": "The slab was cut from the bulk crystal, with 4 atomic layers. The lowest 2 are held at the bulk's places. It keeps the lattice constants of r²SCAN+rVV10, and was relaxed again in each layer's own cell.", "known_error": "This slab is thin: with four more planes, two layers' changes of work function moved by 0.10 and 0.06 eV (5 and 19%), and the energy moved by at most 0.05 eV (4%)."}, "molecule": {"formula": "C₈H₁₉N", "smiles": "NCCCCCCCC", "R": "octyl"}, "equation": "R–NH₂ → RNH₂*", "notation": "* marks what is on the face, and a negative energy is downhill from the clean face and the gas. A tilt is from the face's normal, and the thickness runs from the clean face's highest atom to each molecule's highest, both other than H, and is averaged over the cell's molecules. The change of work function is that of the vacuum level over the face, against that under the slab.", "layers": [{"molecules_per_nm²": 5.36, "area_per_molecule_Å²": 18.7, "molecules_in_the_cell": 1, "k_points": "10×10", "energy_of_the_equation_per_molecule_eV": {"rev-vdW-DF2": -1.37, "r²SCAN+rVV10": -1.46, "optB88-vdW": -1.69, "BEEF-vdW": -0.94}, "energy_per_area_in_rev-vdW-DF2_eV_per_nm²": -7.3, "change_of_work_function_eV": {"rev-vdW-DF2": -2.58, "r²SCAN+rVV10": -2.64, "optB88-vdW": -2.59, "BEEF-vdW": -2.54}, "work_function_of_the_clean_slab_eV": {"rev-vdW-DF2": 4.69, "r²SCAN+rVV10": 4.54, "optB88-vdW": 4.69, "BEEF-vdW": 4.64}, "tilt_of_each_tail_degrees": [23], "thickness_Å": 11.6, "gauche_bonds_within_the_cell's_tails": 0, "each_molecule's_bonds_to_the_face_Å": ["N–Ti 2.36"], "packings_relaxed_with_the_potential": 57, "DFT's_other_packings_above_it_eV_per_molecule": [0.04, 0.04]}, {"molecules_per_nm²": 4.29, "area_per_molecule_Å²": 23.3, "molecules_in_the_cell": 2, "k_points": "6×6", "energy_of_the_equation_per_molecule_eV": {"rev-vdW-DF2": -1.42, "r²SCAN+rVV10": -1.49, "optB88-vdW": -1.73, "BEEF-vdW": -0.98}, "energy_per_area_in_rev-vdW-DF2_eV_per_nm²": -6.1, "change_of_work_function_eV": {"rev-vdW-DF2": -2.17, "r²SCAN+rVV10": -2.21, "optB88-vdW": -2.14, "BEEF-vdW": -2.12}, "work_function_of_the_clean_slab_eV": {"rev-vdW-DF2": 4.7, "r²SCAN+rVV10": 4.55, "optB88-vdW": 4.7, "BEEF-vdW": 4.65}, "tilt_of_each_tail_degrees": [42, 43], "thickness_Å": 9.7, "gauche_bonds_within_the_cell's_tails": 0, "each_molecule's_bonds_to_the_face_Å": ["N–Ti 2.33", "N–Ti 2.42"], "packings_relaxed_with_the_potential": 80, "DFT's_other_packings_above_it_eV_per_molecule": [0.03, 0.04]}, {"molecules_per_nm²": 3.57, "area_per_molecule_Å²": 28.0, "molecules_in_the_cell": 1, "k_points": "6×10", "energy_of_the_equation_per_molecule_eV": {"rev-vdW-DF2": -1.47, "r²SCAN+rVV10": -1.58, "optB88-vdW": -1.77, "BEEF-vdW": -0.96}, "energy_per_area_in_rev-vdW-DF2_eV_per_nm²": -5.2, "change_of_work_function_eV": {"rev-vdW-DF2": -1.98, "r²SCAN+rVV10": -2.03, "optB88-vdW": -1.98, "BEEF-vdW": -1.94}, "work_function_of_the_clean_slab_eV": {"rev-vdW-DF2": 4.68, "r²SCAN+rVV10": 4.57, "optB88-vdW": 4.7, "BEEF-vdW": 4.65}, "tilt_of_each_tail_degrees": [55], "thickness_Å": 8.2, "gauche_bonds_within_the_cell's_tails": 0, "each_molecule's_bonds_to_the_face_Å": ["N–Ti 2.33"], "packings_relaxed_with_the_potential": 67, "DFT's_other_packings_above_it_eV_per_molecule": [0.02, 0.07]}], "between_the_densities": {"molecules_per_nm²_with_the_lowest_energy_per_molecule": {"rev-vdW-DF2": 3.57, "r²SCAN+rVV10": 3.57, "optB88-vdW": 3.57, "BEEF-vdW": 4.29}, "one_density_is_within_0.05_eV_of_the_lowest_in_every_method": true, "energy_of_each_added_molecule_eV": {"from 3.57 to 4.29 per nm²": {"rev-vdW-DF2": -1.2, "r²SCAN+rVV10": -1.0, "optB88-vdW": -1.5, "BEEF-vdW": -1.1}, "from 4.29 to 5.36 per nm²": {"rev-vdW-DF2": -1.2, "r²SCAN+rVV10": -1.3, "optB88-vdW": -1.5, "BEEF-vdW": -0.8}}, "note": "An added molecule's energy is a small difference between two layers, which magnifies their errors several times."}, "structure_of_one_layer": {"molecules_per_nm²": 4.29, "cell_Å": [[5.931, 3.389, 0.0], [-3.389, 5.931, 0.0], [0.0, 0.0, 36.0]], "atoms_Å": ["Ti -0.42 2.12 1.00 held", "C 1.69 2.54 1.00 held", "Ti 1.69 2.54 3.16 held", "C 3.81 2.97 3.16 held", "Ti 3.81 2.95 5.29", "C 0.00 -0.00 5.31", "Ti 0.00 0.01 7.36", "C 2.96 7.20 7.51", "Ti 1.27 4.66 1.00 held", "C 3.39 5.08 1.00 held", "Ti 3.39 5.08 3.16 held", "C -0.42 2.12 3.16 held", "Ti -0.42 2.13 5.29", "C 1.70 2.54 5.31", "Ti 1.70 2.54 7.37", "C -1.29 6.36 7.53", "Ti 2.97 7.20 1.00 held", "C -0.85 4.24 1.00 held", "Ti -0.85 4.24 3.16 held", "C 1.27 4.66 3.16 held", "Ti 1.26 4.67 5.30", "C 3.39 5.09 5.31", "Ti 3.39 5.07 7.36", "C 3.81 2.98 7.49", "Ti -1.27 6.36 1.00 held", "C 0.85 6.78 1.00 held", "Ti 0.85 6.78 3.16 held", "C 2.97 7.20 3.16 held", "Ti 2.97 7.20 5.30", "C -0.84 4.24 5.32", "Ti -0.84 4.23 7.48", "C -0.42 2.10 7.49", "Ti 3.81 2.97 1.00 held", "C 0.00 0.00 1.00 held", "Ti 0.00 0.00 3.16 held", "C -1.27 6.36 3.16 held", "Ti -1.26 6.35 5.30", "C 0.85 6.78 5.31", "Ti 0.86 6.79 7.47", "C 1.29 4.65 7.52", "N 0.79 6.88 9.80", "C 1.33 8.06 10.50", "C 1.87 7.78 11.90", "C 2.64 8.97 12.46", "C 3.33 8.70 13.79", "C 4.18 9.87 14.28", "C 4.84 9.62 15.64", "C 5.68 10.81 16.12", "C 6.29 10.60 17.50", "H 1.27 6.02 10.06", "H -0.21 6.76 9.95", "H 0.55 8.83 10.52", "H 2.15 8.47 9.88", "H 1.05 7.49 12.59", "H 2.55 6.90 11.85", "H 1.96 9.84 12.57", "H 3.40 9.28 11.72", "H 2.58 8.44 14.56", "H 3.98 7.80 13.69", "H 4.97 10.09 13.53", "H 3.55 10.78 14.34", "H 5.48 8.72 15.58", "H 4.06 9.40 16.39", "H 5.06 11.72 16.12", "H 6.49 10.99 15.38", "H 6.92 9.69 17.53", "H 5.50 10.48 18.26", "H 6.92 11.45 17.81", "N -1.09 3.99 9.87", "C -0.56 2.86 10.65", "C 0.86 3.12 11.13", "C 0.92 3.99 12.40", "C 2.33 4.16 12.96", "C 2.36 4.89 14.30", "C 3.77 5.04 14.89", "C 3.78 5.70 16.27", "C 5.19 5.81 16.86", "H -2.08 3.83 9.62", "H -1.06 4.86 10.41", "H -0.57 1.99 9.96", "H -1.20 2.62 11.52", "H 1.35 2.16 11.36", "H 1.44 3.58 10.31", "H 0.29 3.52 13.17", "H 0.47 4.99 12.21", "H 2.80 3.17 13.07", "H 2.96 4.71 12.22", "H 1.90 5.89 14.20", "H 1.73 4.33 15.02", "H 4.40 5.62 14.19", "H 4.24 4.04 14.96", "H 3.14 5.11 16.95", "H 3.33 6.70 16.20", "H 5.85 6.38 16.19", "H 5.64 4.81 16.99", "H 5.18 6.31 17.84"]}, "run_times": ["rev-vdW-DF2 relaxation of a molecule in VASP, with the learned potential PET-MAD-S choosing the steps, 2 runs (28 atoms): 209 to 240 s each on 32 vCPUs (AMD EPYC, Intel Xeon).", "single points of a molecule in VASP, in rev-vdW-DF2, optB88-vdW, BEEF-vdW (28 atoms): 288 s on 32 vCPUs (AMD EPYC).", "single points of a molecule in VASP, in r²SCAN+rVV10 (28 atoms): 267 s on 32 vCPUs (AMD EPYC).", "search over packings with the learned potential PET-MAD-S and D3, 2 runs (44 to 52 atoms): 133 to 189 s each on 16 vCPUs (Intel Xeon).", "rev-vdW-DF2 relaxation in VASP, with the learned potential PET-MAD-S choosing the steps, 10 runs (16 to 44 atoms): 233 to 1,648 s each on 16 vCPUs (AMD EPYC, Intel Xeon).", "single points in VASP, in rev-vdW-DF2, optB88-vdW, BEEF-vdW, 5 runs (16 to 44 atoms): 540 to 2,737 s each on 16 vCPUs (AMD EPYC, Intel Xeon).", "single points in VASP, in r²SCAN+rVV10, 6 runs (16 to 96 atoms): 1,293 to 4,026 s each on 32 vCPUs (AMD EPYC, Intel Xeon).", "single points in VASP, in rev-vdW-DF2, with spin (44 atoms): 667 s on 16 vCPUs (Intel Xeon).", "search over packings with the learned potential PET-MAD-S and D3 (96 atoms): 398 s on 32 vCPUs (Intel Xeon).", "rev-vdW-DF2 relaxation in VASP, with the learned potential PET-MAD-S choosing the steps, 6 runs (52 to 96 atoms): 740 to 2,211 s each on 32 vCPUs (AMD EPYC, Intel Xeon).", "single points in VASP, in rev-vdW-DF2, optB88-vdW, BEEF-vdW, 3 runs (52 to 96 atoms): 974 to 2,465 s each on 32 vCPUs (AMD EPYC, Intel Xeon).", "single points in VASP, in rev-vdW-DF2, with spin, 2 runs (52 to 96 atoms): 466 to 1,416 s each on 32 vCPUs (AMD EPYC, Intel Xeon)."]}